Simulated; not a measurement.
{"formula": "Tl3As2Br9", "space_group": "Cm", "property": "Bader charges", "method": {"name": "r²SCAN+rVV10, with Bader's analysis of the density", "program": "our DFT code", "known_error": "In our tests on over 100 crystals, our DFT code's and VASP's mean charges of an element differed by 0.01 e in the median, and by about 0.3 e at most, in perchlorates, where our DFT code's match a calculation with all the electrons."}, "notes": ["Sites are numbered by element in the order of the structure's list, and are given only where an element's atoms differ by 0.05 e or more.", "A Bader charge is not an oxidation state: in a salt it's usually smaller, and in an alloy it also counts how the atoms share the space.", "Our own script averages the atoms' charges, and gives any maximum of the density on a bond between two like atoms of a non-metal or metalloid to those atoms.", "The values leave out spin–orbit coupling.", "The remaining notes are on the crystal's structure and ground state.", "Without spin–orbit coupling, the gap in r²SCAN+rVV10 of a halide of Tl or Pb is typically about 10% too narrow."], "caution": "The crystal's structure or ground state is in some doubt; see the notes after the results.", "values": {"mean_charges_e": {"Tl": 0.76, "As": 1.04, "Br": -0.48}, "charges_of_unlike_sites_e": {"Br1": -0.47, "Br2": -0.54, "Br3": -0.45, "Br4": -0.45, "Br5": -0.55, "Br6": -0.45}, "mean_basin_volumes_Å3": {"Tl": 33.0, "As": 15.4, "Br": 33.9}}, "structure": {"cell": {"a": 12.826, "b": 7.352, "c": 9.228, "beta": 90.37}, "sites": [["Tl", "2a", 0, 0, 0], ["Tl", "2a", 0.3242, 0, 0.6803], ["Tl", "2a", 0.6759, 0, 0.2916], ["As", "2a", 0.3336, 0, 0.1863], ["As", "2a", 0.6571, 0, 0.7974], ["Br", "2a", 0.164, 0, 0.322], ["Br", "2a", 0.5091, 0, 0.0168], ["Br", "2a", 0.8075, 0, 0.6317], ["Br", "4b", 0.0636, 0.2492, 0.6711], ["Br", "4b", 0.2604, 0.2509, 0.9792], ["Br", "4b", 0.4115, 0.2484, 0.3318]], "relaxed_in": "r²SCAN+rVV10", "starting_structure": "a guess, made by putting other elements into another crystal's structure, and relaxing or resizing it with learned potentials"}, "ground_state": {"method": "r²SCAN+rVV10", "program": "our DFT code", "energy_above_hull_meV_per_atom": 0, "magnetic_order": "none"}, "notes_on_the_results": {"notes": ["The remaining notes are on the crystal's structure and ground state.", "The crystal's relaxation moved far from the starting structure.", "The crystal's strongest bonds, judged by their lengths, formed layers before its relaxation, and now form a three-dimensional network."]}, "run_times": {"this_property": ["Our DFT code, r²SCAN+rVV10 single point with Bader charges (14 atoms, 90 k-points): 25 s on 16 vCPUs (Intel Xeon)."]}}